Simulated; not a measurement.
{"film": "amorphous In–Ga–Zn oxide (In:Ga:Zn = 1:4:1)", "defect": "an oxygen vacancy", "series": "Oxygen vacancies in amorphous In–Ga–Zn oxide (In:Ga:Zn = 1:4:1), from site to site", "method": "Plane-wave PAW DFT in our DFT code, at the one k-point (¼, ¼, ¼) and at the film's own fixed lattice. r²SCAN found the structures, with the middle of a smooth cutoff at 330 eV in the searches and then at 540 eV. HSE06, DD-PBE0 and HISS are single points at those structures, at 510 eV. DD-PBE0 has 1/ε∞ = 0.294 of exact exchange, by the film's calculated ε∞, and HISS is a double range-separated hybrid. An even number of electrons was relaxed without spin, and then tested for a lower magnetic state in r²SCAN, but in the hybrids only at saddles with a narrow gap. \"HSE06, relaxed\" is no single point, but has each structure converged again in HSE06. At each charge DFT relaxed starting structures about the site, and for a full shell that stayed there a learned potential proposed more. The lowest form at the site was taken, which needn't be the lowest in the cell. Where hops were searched, it then settled, step by step, into any lower minimum that it reaches with its electrons kept, either over less than 0.2 eV or, if that minimum is no hop away, by a way no higher than its lowest hop. Values are for the settled form unless they say otherwise. A vacancy lies at that O site of the perfect film which is left over when all O are matched to those by the least movement, so it can move while trapped electrons stay on some of the same metals. An ionised one often settles at another site, and its main level then includes that move. Annealing, which wasn't done, would let an ionised one find lower sites and the glass close up further about it, and so raise its levels. A hop moves an O or H by over 1.5 Å to another site, or changes what an H is bonded to. It keeps any trapped electrons at every minimum and saddle on its way, and in r²SCAN has a barrier back of at least 0.15 eV. Its barrier is r²SCAN's highest saddle over the start, with no zero-point energy or correction for images. Where it has several, those within 0.1 eV of that one were tested too, and some lower ones, as where its prefactor is large. Its rate adds the waiting time over any of them that lengthens the wait by a quarter or more in some method. An untested one may still be the slowest. A rate is along that one way, and counts no time in any minimum but the start. A hop's end may fall further. A single hop may be undone, so these aren't the activation energies of diffusion. Climbing-image nudged elastic bands (NEBs) ran towards the likeliest neighbouring minima. A saddle was sought at each hump, and any that converged was relaxed down both sides, until saddles, or NEBs with no hump, joined the two ends, or a few rounds had run. The lowest hops found are given, with each sort of end in turn. Rates are from harmonic transition-state theory with quantum modes and no thermal expansion, times Skodje and Truhlar's tunnelling factor for a parabolic barrier. A prefactor is one saddle's rate divided by exp(−barrier/kT), so it includes the zero-point energy, which the barrier leaves out. Every method's rate has r²SCAN's prefactor, in which any other mode within 15 cm⁻¹ of zero counts as 15. The modes are the whole cell's, at the lower cutoff. Structures and charges are r²SCAN's. In, Ga and Zn count as bonded to O within 2.65, 2.35 and 2.5 Å, and to H within 2.45, 2.2 and 2.25. A bond to O is broken or made if it passes that by 0.15 Å on both sides. Coordinates are in Å from the O, the vacant site, the H or the middle of two H.", "film's_making": "The film is modelled by 8 cubic, periodic and stoichiometric cells of 174 atoms, with no surface and no hydrogen of their own. A learned potential cooled each from a melt, at 10 K/ps from 1,900 to 700 K, at no pressure. r²SCAN relaxed the cells to zero pressure, though a cube keeps a shear stress of about 1 GPa, and aged them: it put a vacancy (neutral, and +2) or a proton at each O, or a hydride beside each metal atom, relaxed, undid that and relaxed again, and kept any form that was over 0.04 eV lower with no O–O or metal–metal bond. A wider search can still find lower ones. A sputtered or ALD film isn't made so, and its structure may differ.", "known_errors": "At 34 sites r²SCAN's search was repeated with twice the effort and another seed. Of their 50 lowest barriers, 37 stayed within 0.05 eV. The rest moved by a median of 24%, and three several-fold, mostly as the defect began in another form. At the full cutoff and with opposite finite differences, 12 hops' r²SCAN prefactors moved by 0.08 of a decade (root mean square; 20%), but the harmonic approximation itself wasn't tested. Converged again in cells eight times as large, in r²SCAN at the lower cutoff, 61 barriers moved by 0.10 eV (root mean square; 12% of their mean), and most where the defect rearranges the film widely. Nine more had saddles whose filled level lay over r²SCAN's conduction edge or within 0.3 eV of it, and at least four of those ionised. Even with their electrons kept at the defect, the nine fell by 25% on average (17% in HSE06 at those structures), and two by over 75%. At the same structures, 31 r²SCAN barriers differed in VASP by 0.05 eV (root mean square; 6%). Against the RPA at the same structures, 36 barriers of defects with H were on average 12% lower in r²SCAN, and 7 to 8% in HSE06 and DD-PBE0, while HISS's scattered by 12%. For 24 of bare vacancies, the root mean square difference was 5% in HSE06 and DD-PBE0, 10% in r²SCAN and 14% in HISS. ", "lab_check": "We found no measured barrier or rate that is known to be this defect's, so these values are unchecked. Models of films' anneals and transistors' drift that were built on like calculations have missed their tests against measurements.", "cell": {"atoms": "In12 Ga48 Zn12 O102", "side_Å": 12.86, "film's_density_g/cm³": 5.53}, "site": "cell 5, site 136 (InGa2), an O that was chosen at random, apart from its cell's others", "charges": [{"charge": "+2", "start": {"vacant_O_site_in_the_perfect_film,_which_isn't_the_chosen_one": {"its_metals_(and_how_many_O_each_has)": "Ga at 1.85 Å (4 O), In at 2.13 Å (5 O), In at 2.14 Å (5 O)", "Bader_charge_e": -1.3, "electron's_potential_energy_over_the_mean_at_O_eV": 0.12}}, "search": "22 relaxations at neighbouring places, 47 NEBs and 56 saddles", "hops": [{"hop": "the vacancy moves", "saddles_on_the_way": 2, "film's_change": {"furthest_move": "O by 1.89 Å", "move_over_0.5_Å": "5 O, 2 Zn, 1 Ga and 1 In", "bonds_broken": "2 In–O, 1 Ga–O and 3 Zn–O", "bonds_made": "1 In–O, 2 Ga–O and 2 Zn–O"}, "saddle": {"its_unstable_mode_moves_most": "O", "moving_O's_metals": "Ga at 1.78 Å (4 O), Zn at 1.84 Å (3 O)", "atoms_within_3.5_Å_of_the_moving_O_xyz": "O 0.00 0.00 0.00; Ga -0.06 0.18 -1.77; Zn 0.35 -1.77 0.36; O -1.42 1.36 -2.20; O 2.92 0.54 -0.26; O -0.23 -1.58 -2.55; O -1.11 -0.08 2.84; In 2.34 1.26 1.60; O 1.39 0.99 -2.63; O 1.98 -2.33 -0.83; O 0.63 -2.53 2.03; In -0.58 3.07 1.43; O 0.70 2.11 2.63", "imaginary_wavenumber_cm⁻¹": 55}, "end": {"metals_about_the_emptied_site": "In2Ga"}, "end_over_the_start_eV": {"r²SCAN": 0.46, "HSE06": 0.48, "DD-PBE0": 0.5, "HISS": 0.54, "HSE06, relaxed": 0.44}, "barrier_eV": {"r²SCAN": 0.71, "HSE06": 0.7, "DD-PBE0": 0.71, "HISS": 0.72, "HSE06, relaxed": 0.67}, "barrier's_range_across_methods": {"eV": 0.05, "percent_of_their_mean": 8}, "repeats": [{"method": "Exact exchange with RPA correlation in our DFT code, on r²SCAN's orbitals, with a screening cutoff of 200 eV and at the same k-point and structures. The program warns of so coarse a mesh, but in one InGaZnO₄ cell a 2×2×2 one moved a level and two barriers by under 0.01 eV (about 1% of a barrier).", "barrier_eV": 0.73}], "zero-point_change_eV": 0.0, "rates": {"100 °C": {"prefactor_THz": 18.0, "log10_of_the_rate_per_second": {"r²SCAN": 3.7, "HSE06": 3.9, "DD-PBE0": 3.7, "HISS": 3.5, "HSE06, relaxed": 4.3}, "range_in_decades": 0.7}, "250 °C": {"prefactor_THz": 20.0, "log10_of_the_rate_per_second": {"r²SCAN": 6.5, "HSE06": 6.6, "DD-PBE0": 6.5, "HISS": 6.4, "HSE06, relaxed": 6.9}, "range_in_decades": 0.5}, "400 °C": {"prefactor_THz": 21.0, "log10_of_the_rate_per_second": {"r²SCAN": 8.0, "HSE06": 8.1, "DD-PBE0": 8.0, "HISS": 7.9, "HSE06, relaxed": 8.3}, "range_in_decades": 0.4}}}, {"hop": "the vacancy moves", "saddles_on_the_way": 2, "film's_change": {"furthest_move": "O by 2.45 Å", "move_over_0.5_Å": "6 O, 2 Ga and 3 In", "bonds_broken": "4 In–O, 2 Ga–O and 1 Zn–O", "bonds_made": "3 In–O, 3 Ga–O and 1 Zn–O"}, "saddle": {"its_unstable_mode_moves_most": "O", "moving_O's_metals": "In at 1.98 Å (5 O), In at 2.02 Å (5 O)", "atoms_within_3.5_Å_of_the_moving_O_xyz": "O 0.00 0.00 0.00; In 1.88 -0.52 0.30; In -1.21 1.55 0.45; O -1.60 -1.83 1.59; O -2.97 0.42 0.17; Ga -0.23 -1.37 2.67; O -1.44 2.16 -1.61; O 1.51 -1.66 2.11; O 2.31 -1.35 -1.61; O 2.71 1.58 0.24; Ga -0.58 -1.31 -2.95", "imaginary_wavenumber_cm⁻¹": 114}, "end": {"metals_about_the_emptied_site": "InGa2"}, "end_over_the_start_eV": {"r²SCAN": -0.54, "HSE06": -0.62, "DD-PBE0": -0.69, "HISS": -0.82, "HSE06, relaxed": -0.62}, "barrier_eV": {"r²SCAN": 1.38, "HSE06": 1.4, "DD-PBE0": 1.41, "HISS": 1.42, "HSE06, relaxed": 1.4}, "barrier's_range_across_methods": {"eV": 0.04, "percent_of_their_mean": 3}, "zero-point_change_eV": 0.0, "rates": {"100 °C": {"prefactor_THz": 3.8, "log10_of_the_rate_per_second": {"r²SCAN": -6.1, "HSE06": -6.4, "DD-PBE0": -6.5, "HISS": -6.6, "HSE06, relaxed": -6.3}, "range_in_decades": 0.5}, "250 °C": {"prefactor_THz": 4.1, "log10_of_the_rate_per_second": {"r²SCAN": -0.7, "HSE06": -0.9, "DD-PBE0": -1.0, "HISS": -1.0, "HSE06, relaxed": -0.9}, "range_in_decades": 0.4}, "400 °C": {"prefactor_THz": 4.3, "log10_of_the_rate_per_second": {"r²SCAN": 2.3, "HSE06": 2.1, "DD-PBE0": 2.1, "HISS": 2.0, "HSE06, relaxed": 2.1}, "range_in_decades": 0.3}}}, {"hop": "the vacancy moves", "saddles_on_the_way": 2, "film's_change": {"furthest_move": "O by 2.35 Å", "move_over_0.5_Å": "9 O, 2 In and 2 Ga", "bonds_broken": "4 In–O, 2 Ga–O and 1 Zn–O", "bonds_made": "3 In–O, 2 Ga–O and 1 Zn–O"}, "saddle": {"its_unstable_mode_moves_most": "O", "moving_O's_metals": "In at 1.96 Å (4 O), In at 1.98 Å (5 O)", "atoms_within_3.5_Å_of_the_moving_O_xyz": "O 0.00 0.00 0.00; In -1.16 1.54 0.31; In 1.85 -0.27 0.66; O 2.41 -1.04 -1.20; O -1.70 -1.47 1.97; O -1.43 -2.33 -1.26; O 2.45 1.85 0.65; Ga -0.81 -1.43 -2.68; O 1.41 -1.30 2.53; O -3.01 0.78 0.73; Ga -0.34 -1.03 3.06; O -1.63 2.44 -1.47; Ga 2.27 0.13 -2.60", "imaginary_wavenumber_cm⁻¹": 76}, "end": {"metals_about_the_emptied_site": "InGa2"}, "end_over_the_start_eV": {"r²SCAN": 0.39, "HSE06": 0.37, "DD-PBE0": 0.38, "HISS": 0.38, "HSE06, relaxed": 0.36}, "barrier_eV": {"r²SCAN": 1.39, "HSE06": 1.32, "DD-PBE0": 1.31, "HISS": 1.28, "HSE06, relaxed": 1.31}, "barrier's_range_across_methods": {"eV": 0.11, "percent_of_their_mean": 9}, "zero-point_change_eV": 0.02, "rates": {"100 °C": {"prefactor_THz": 6.1, "log10_of_the_rate_per_second": {"r²SCAN": -6.0, "HSE06": -5.0, "DD-PBE0": -5.0, "HISS": -4.5, "HSE06, relaxed": -4.9}, "range_in_decades": 1.5}, "250 °C": {"prefactor_THz": 7.5, "log10_of_the_rate_per_second": {"r²SCAN": -0.6, "HSE06": 0.2, "DD-PBE0": 0.2, "HISS": 0.5, "HSE06, relaxed": 0.2}, "range_in_decades": 1.1}, "400 °C": {"prefactor_THz": 8.2, "log10_of_the_rate_per_second": {"r²SCAN": 2.5, "HSE06": 3.0, "DD-PBE0": 3.1, "HISS": 3.3, "HSE06, relaxed": 3.1}, "range_in_decades": 0.8}}}]}, {"charge": "0", "start": {"vacant_O_site_in_the_perfect_film": {"its_metals_(and_how_many_O_each_has)": "Ga at 1.84 Å (4 O), Ga at 1.84 Å (4 O), In at 2.12 Å (5 O)", "Bader_charge_e": -1.32, "electron's_potential_energy_over_the_mean_at_O_eV": -0.04}, "trapped_electrons": {"of_the_highest_filled_level": "Ga with 3 O has 23% (and gains 0.66 e), In with 4 O has 18% (and gains 0.55 e)", "closest_of_those_metals": "Ga–In at 2.71 Å, against 3.51 in the perfect film"}}, "search": "14 relaxations at neighbouring places, 22 NEBs and 18 saddles", "ionising": "It can give electrons to the conduction band. In r²SCAN the lowest such way found has its top 1.52 eV over the start. That is only an upper bound, and has no rate, since the band lies well over its true edge at this k-point.", "hops": [{"hop": "the vacancy moves", "saddles_on_the_way": 2, "film's_change": {"furthest_move": "O by 2.57 Å", "move_over_0.5_Å": "8 O, 2 Ga, 3 In and 3 Zn", "bonds_broken": "5 In–O, 5 Ga–O and 3 Zn–O", "bonds_made": "5 In–O, 4 Ga–O and 4 Zn–O"}, "saddle": {"its_unstable_mode_moves_most": "O", "moving_O's_metals": "Ga at 1.94 Å (4 O), Ga at 1.98 Å (4 O), In at 2.10 Å (5 O)", "atoms_within_3.5_Å_of_the_moving_O_xyz": "O 0.00 0.00 0.00; Ga -1.49 -0.45 -1.16; Ga 1.16 0.71 -1.44; In 0.61 0.48 1.95; O -0.29 0.09 -2.49; Ga 1.86 -2.21 -0.26; O 1.41 2.56 -1.06; O -2.20 -2.13 -1.05; O 1.48 2.48 1.81; O -2.99 0.59 -1.57; O 0.39 -3.36 -0.74", "imaginary_wavenumber_cm⁻¹": 142}, "end": {"trapped_electrons": {"of_the_highest_filled_level": "Ga with 3 O has 39% (and gains 0.97 e), In with 5 O has 7% (and gains 0.17 e)", "closest_of_those_metals": "Ga–In at 3.41 Å, against 3.64 in the perfect film"}, "metals_about_the_emptied_site": "In2Ga"}, "end_over_the_start_eV": {"r²SCAN": 0.26, "HSE06": 0.31, "DD-PBE0": 0.3, "HISS": 0.32, "HSE06, relaxed": 0.29}, "barrier_eV": {"r²SCAN": 1.23, "HSE06, relaxed": 1.5}, "barrier's_range_across_methods": {"eV": 0.27, "percent_of_their_mean": 20}, "zero-point_change_eV": -0.03, "notes": ["At the saddle, in HSE06, DD-PBE0 and HISS, the electrons lie in the conduction band, so there is no value.", "At the saddle, in r²SCAN and relaxed HSE06, the highest filled level lies over the conduction edge or within 0.3 eV of it, so in a larger cell the band may take its electrons.", "At the saddle, in HSE06, DD-PBE0 and HISS, two electrons are unpaired, though the structure was found without spin.", "At the saddle, the program warns of gap_may_close in HSE06, DD-PBE0, HISS and relaxed HSE06."]}]}], "note_on_the_runs": "A run of rough relaxations has up to four, with the time of all and the steps of the longest.", "run_times": ["rough r²SCAN relaxations of a search, in our DFT code, 12 runs (173 atoms): 147 to 1,553 s each on 4 vCPUs (AMD EPYC, Intel Xeon).", "rough r²SCAN bands, with their saddles and descents, in our DFT code, 69 runs (173 atoms): 177 to 8,390 s each on 4 vCPUs (AMD EPYC, Intel Xeon).", "r²SCAN saddle search and single point, in our DFT code, 5 runs (173 atoms): 184 to 505 s each on 8 vCPUs (AMD EPYC).", "single points in HSE06, DD-PBE0, HISS, with the search for lower states, in our DFT code, 8 runs (173 atoms): 40 to 183 s each on one H100.", "HSE06 saddle search and single point, in our DFT code, 4 runs (173 atoms): 29 to 43 s each on one H100.", "r²SCAN relaxation and single point, in our DFT code, 4 runs (173 atoms): 163 to 429 s each on 8 vCPUs (AMD EPYC, Intel Xeon).", "HSE06 relaxation and single point, in our DFT code, 4 runs (173 atoms): 23 to 39 s each on one H100.", "the whole cell's rough r²SCAN force constants, by finite differences, in our DFT code, 6 runs (173 atoms): 187 to 237 s each on one H100.", "single point with r²SCAN, then the RPA, in our DFT code, 3 runs (173 atoms): 96 to 99 s each on one H100."]}